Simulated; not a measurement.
{"formula": "La3AuAl3", "space_group": "C2/m", "property": "orbital make-up of the electronic states", "method": {"name": "r²SCAN, with Löwdin's projections of the states", "program": "our DFT code", "known_error": "In our tests on 61 crystals, our DFT code and VASP agreed within 0.05 eV on a centre and 1 point on a share nine times in ten, but another choice of orbitals often changes a share by 10 to 60% of itself, and typically moves a centre by 0.1 eV, or by 0.3 for an early metal's d and 0.7 for a metal's p."}, "notes": ["Our DFT code projects the states on free atoms' orbitals, made orthogonal by Löwdin's method, and our own script averages over energy, so counts and shares are approximate.", "A shell's centre is the mean energy of the middle 80% of its filled states, over all its element's atoms, and its marks are the means around their 10% and 90% points. Its count includes its share of the bonds, so a formally empty shell has one too.", "Energies are from the Fermi level, and states are counted down to −12 eV, or −17 for La 5d and Al 3p. A shell may have gaps between its marks, so its centre is a mean and needn't be a level. Weight in a distant band can pull a mark far out, and the centre too.", "Densities of states are of both spins, and are converged to about 5%, except beside narrow peaks and in dips. Those at the Fermi level are averaged over about 0.1 eV, so beside a steep edge they take in its tail.", "The rest of the states lies in shells that aren't named, such as most elements' outer s, or in no orbital, as between the atoms. Most metals' empty p shells aren't projected on, so their neighbours' counts and shares take in part of that weight.", "The d shell of La is wide enough to take in part of the neighbours' states, so its weight in the filled states and at the Fermi level can be too high.", "The f shell of La is empty in the free atom, so its count is mixed in from other states, and its weight in the filled states and at the Fermi level depends much on the projection.", "These states are calculated without spin–orbit coupling, which would split Au 5d."], "structure": {"cell": {"a": 11.209, "b": 4.71, "c": 15.424, "beta": 112.26}, "sites": [["La", "4i", 0.039, 0, 0.3805], ["La", "4i", 0.1043, 0, 0.9237], ["La", "4i", 0.2494, 0, 0.2341], ["Au", "4i", 0.2453, 0, 0.6047], ["Al", "4i", 0.3656, 0, 0.4642], ["Al", "4i", 0.3975, 0, 0.9213], ["Al", "4i", 0.4536, 0, 0.7678]], "relaxed_in": "r²SCAN", "starting_structure": "a guess, made by putting other elements into a known structure and scaling its cell"}, "values": {"filled_shells": {"La 5d": {"electrons_per_atom": 2.1, "centre_eV": -1.63, "lower_mark_eV": -5.2, "upper_mark_eV": -0.3}, "La 4f": {"electrons_per_atom": 0.1, "centre_eV": -1.16, "lower_mark_eV": -4.4, "upper_mark_eV": -0.2}, "Au 5d": {"electrons_per_atom": 9.5, "centre_eV": -4.95, "lower_mark_eV": -5.7, "upper_mark_eV": -4.1}, "Al 3p": {"electrons_per_atom": 2.2, "centre_eV": -1.69, "lower_mark_eV": -5.1, "upper_mark_eV": -0.3}}, "states_at_the_fermi_level_per_eV_per_atom": 0.69, "mean_states_per_eV_per_atom_in_ranges_from_the_fermi_level": {"−1.5 to 0 eV": 0.85, "−0.3 to 0 eV": 0.77, "0 to 0.3 eV": 0.95, "0 to 1.5 eV": 0.75}, "shares_at_the_fermi_level_percent": {"La 5d": 50, "Al 3p": 33, "La 4f": 5, "Au 5d": 2, "the rest": 10}, "states_at_the_fermi_level_per_eV_per_atom_of_its_element": {"La 5d": 0.81, "La 4f": 0.082, "Au 5d": 0.098, "Al 3p": 0.54}}, "ground_state": {"method": "r²SCAN", "program": "our DFT code", "energy_above_hull_meV_per_atom": 60, "magnetic_order": "none"}, "notes_on_the_results": {"notes": ["Within 1.5 eV of the Fermi level the density of states, per eV and atom and averaged over about 0.1 eV, is highest (1.12) at −0.45 eV. It stays above half of that from −1.68 to +0.78 eV, which reaches beyond those 1.5 eV. Within 1.5 eV of the Fermi level it is lowest (0.42) at +0.85 eV."]}, "run_times": {"this_property": ["Our DFT code, r²SCAN single point with density of states (14 atoms, 8×8×8 k-mesh, 15×15×15 k-mesh for the density of states): 20 min on 16 vCPUs (AMD EPYC)."]}}